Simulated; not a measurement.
{"material": "Fddd RuAl₂(001) on F-43m BP(110)", "family": "junctions of semiconductors and insulators", "design": {"substrate": "BP", "film": "RuAl2", "fit": 1}, "method": "One abrupt interface between two stoichiometric slabs in vacuum, at 0 K, with the film strained to the substrate. Indices are on the axes of each space group's standard setting. Each crystal was relaxed beforehand in r²SCAN+rVV10 in VASP. The learned potential PET-MAD ranked its faces and endings, and with D3 chose the arrangement, and but for magnetic metals and some other magnets set the film's thinning and inner displacements and each slab's far face, which DFT holds as they are. r²SCAN+rVV10 in our DFT code (PAW, 480 eV, dipole correction) relaxed up to 6 Å on each side of the interface, and the same atoms of each slab alone, for up to three pairs of endings. The values are those of the pair with the highest work of separation less the cost of its two cuts, which is the potential's less what the bare slabs gain in DFT. Band edges are those of the unstrained bulk crystals in HSE06, plus any spin–orbit shift from r²SCAN in VASP, lined up by the atoms' potentials in each slab's middle, and followed to the interface along any field there.", "check_against_measurements": {"summary": "The valence offsets were compared with published measurements on 103 pairs, whatever face was measured, and the conduction offsets on 40, many of them derived from measured gaps. They were 0.91 and 0.93 eV off (root mean square). Half of the valence offsets were within 0.38 eV, but 19 missed by over 1 eV, and the worst by 3.9 eV. Sorted afterwards, those with a face that is said to be made neutral by a partly filled plane, or with a warning of a field, did no better than predicting no change, and those with a gap of over 6 eV were about 1.2 eV off. The work and the dipole are unchecked. About a fifth of the library was added after this comparison: most of its magnets, ordered alloys and semimetals, every crystal of over 24 atoms, and those with Pr, Nd or a noble gas.", "properties": {"valence offset": {"bar": "missed, with a mean error in a change of 0.92 eV, against a bar of 0.35 and 1.76 for predicting no change", "least_change_taken_as_resolved": "0.95 eV"}, "conduction offset": {"bar": "missed, with a mean error in a change of 0.70 eV, against a bar of 0.35 and 1.42 for predicting no change", "least_change_taken_as_resolved": "0.95 eV"}}}, "known_limit": "Our DFT code often warns that a k-mesh, which is shifted off Γ, lacks the crystal's symmetry. For 107 bulk crystals with that warning, the HSE06 gaps were within 0.1 eV of VASP's. Its effect on the slabs is untested.", "warnings": ["Nothing tests how far the two crystals would react in time, or whether this interface could be grown. Other faces, endings or oxygen contents can give very different values."], "caution": "Some of these results are doubtful; see the notes after them.", "substrate": {"formula": "BP", "space_group": "F-43m", "lattice_lengths_A": [4.527, 4.527, 4.527], "face": "(110)", "cells_in_the_ending": 1, "outer_planes_before_relaxing": "BP, BP at 1.6 Å", "on_the_relaxed_bare_face": "each element's outermost atom lies at a depth of 0.0 Å for P and 0.5 Å for B", "hse06_gap_eV": 1.95, "r2scan_rvv10_gap_without_spin_orbit_coupling_eV": 1.38, "spin_orbit_coupling_included": false, "bare_ionisation_energy_eV": 6.09, "bare_electron_affinity_eV": 4.14}, "film": {"formula": "RuAl2", "space_group": "Fddd", "lattice_lengths_A": [4.699, 7.963, 8.772], "face": "(001)", "cells_in_the_ending": 1, "outer_planes_before_relaxing": "RuAl₂, RuAl₂ at 2.2 Å", "on_the_relaxed_bare_face": "each element's outermost atom lies at a depth of 0.0 Å for Al and 0.2 Å for Ru", "note": "The lattice lengths are the unstrained crystal's, and the bare levels the strained film's.", "hse06_gap_eV": 0.59, "r2scan_rvv10_gap_without_spin_orbit_coupling_eV": 0.18, "spin_orbit_coupling_included": true, "bare_ionisation_energy_eV": 4.43, "bare_electron_affinity_eV": 3.84}, "fit": "4 cells of RuAl₂(001) on 5 of BP(110), with [110] along [001], in 72.5 Å² and 272 atoms; the film is strained by −0.5% and −2.6% in the plane and +0.9% along its normal", "values": {"valence_offset_eV": 1.09, "conduction_offset_eV": -0.26, "work_of_separation_J_per_m2": 2.3, "shortest_distance_across_A": 2.23, "interface_dipole_eV": -0.56, "alignment": "straddling (type I), with the lower conduction edge in RuAl₂ and the higher valence edge in RuAl₂"}, "standard_errors": {"valence_offset_eV": 0.05, "conduction_offset_eV": 0.05, "interface_dipole_eV": 0.05}, "definitions": {"valence_offset_eV": "The film's valence edge less the substrate's.", "conduction_offset_eV": "The film's conduction edge less the substrate's.", "work_of_separation_J_per_m2": "The energy to part the interface into two relaxed slabs, with the film still strained.", "shortest_distance_across_A": "The shortest distance between an atom of the substrate and one of the film.", "interface_dipole_eV": "How far joining raises the film's levels against the substrate's, from where a common vacuum level puts them.", "standard_errors": "Rough allowances for tied endings, a field in a slab, charge in r²SCAN's bands or a semimetal's gap on the k-mesh. They aren't statistical, and leave out the method's own error."}, "search": ["the learned potential PET-MAD, with D3's dispersion, relaxed 32 placings, and has a work of separation of 2.41 J/m² for this one", "BP ends, before relaxing and in one cell of its face, in BP, BP at 1.6 Å", "RuAl₂ ends, before relaxing and in one cell of its face, in RuAl₂, RuAl₂ at 2.2 Å"], "other_endings": [], "bonding": "shortest distance across 2.23 Å (Al–B, the film's atom first); contacts within 1.17 times their covalent radii and 0.7 Å of both atoms' shortest: Al–B 5.5 per nm² at 2.23–2.39 Å, Ru–B 4.1 per nm² at 2.24–2.57 Å, Ru–P 5.5 per nm² at 2.31–2.53 Å, Al–P 8.3 per nm² at 2.39–2.57 Å", "structure": {"cell_A": [[0.0, 4.527, 0.0], [-16.005, 0.0, 0.0], [0.0, 0.0, 60.48]], "symbols": "B P B P B P B P B P B P B P B P B P B P B P B P B P B P B P B P B P B P B P B P B P B P B P B P B P B P B P B P B P B P B P B P B P B P B P B P B P B P B P B P B P B P B P B P B P B P B P B P B P B P B P B P B P B P B P B P B P B P B P B P B P B P B P B P B P B P B P B P B P B P Ru Al Al Ru Al Al Ru Al Al Ru Al Al Ru Al Al Ru Al Al Ru Al Al Ru Al Al Ru Al Al Ru Al Al Ru Al Al Ru Al Al Ru Al Al Ru Al Al Ru Al Al Ru Al Al Ru Al Al Ru Al Al Ru Al Al Ru Al Al Ru Al Al Ru Al Al Ru Al Al Ru Al Al Ru Al Al Ru Al Al Ru Al Al Ru Al Al Ru Al Al Ru Al Al Ru Al Al Ru Al Al Ru Al Al Ru Al Al Ru Al Al Ru Al Al Ru Al Al Ru Al Al Ru Al Al Ru Al Al Ru Al Al Ru Al Al Ru Al Al Ru Al Al", "substrate_atoms": 140, "positions_from_the_learned_potential_A": [[-11.2, 2.03, 8.17], [-12.8, 1.09, 7.69], [-12.8, 0.0, 9.41], [-11.2, 3.43, 9.44], [-11.2, 2.26, 11.05], [-12.8, 1.13, 11.03], [-12.8, 0.0, 12.64], [-11.2, 3.4, 12.64], [-11.2, 2.26, 14.24], [-12.8, 1.13, 14.24], [-12.8, 0.0, 15.84], [-11.2, 3.4, 15.84], [-11.2, 2.26, 17.44], [-12.8, 1.13, 17.44], [-12.8, 0.0, 19.04], [-11.2, 3.4, 19.04], [-11.2, 2.26, 20.64], [-12.8, 1.13, 20.64], [-12.8, 0.0, 22.24], [-11.2, 3.4, 22.24], [-11.2, 2.24, 23.83], [-12.8, 1.11, 23.86], [-12.81, 4.47, 25.46], [-11.21, 3.33, 25.44], [-11.21, 2.08, 26.98], [-12.84, 1.04, 27.09], [-12.77, 4.37, 28.66], [-11.21, 3.26, 28.46], [-8.0, 2.03, 8.17], [-9.6, 1.09, 7.69], [-9.6, 0.0, 9.41], [-8.0, 3.43, 9.44], [-8.0, 2.26, 11.05], [-9.6, 1.13, 11.03], [-9.6, 0.0, 12.64], [-8.0, 3.4, 12.64], [-8.0, 2.26, 14.24], [-9.6, 1.13, 14.24], [-9.6, 0.0, 15.84], [-8.0, 3.4, 15.84], [-8.0, 2.26, 17.44], [-9.6, 1.13, 17.44], [-9.6, 0.0, 19.04], [-8.0, 3.4, 19.04], [-8.0, 2.26, 20.64], [-9.6, 1.13, 20.64], [-9.6, 0.0, 22.24], [-8.0, 3.4, 22.24], [-8.01, 2.26, 23.83], [-9.61, 1.11, 23.86], [-9.6, 4.47, 25.46], [-8.0, 3.38, 25.43], [-8.01, 2.22, 27.0], [-9.57, 1.04, 27.1], [-9.64, 4.36, 28.66], [-7.9, 3.26, 28.63], [-4.8, 2.03, 8.17], [-6.4, 1.09, 7.69], [-6.4, 0.0, 9.41], [-4.8, 3.43, 9.44], [-4.8, 2.26, 11.05], [-6.4, 1.13, 11.03], [-6.4, 0.0, 12.64], [-4.8, 3.4, 12.64], [-4.8, 2.26, 14.24], [-6.4, 1.13, 14.24], [-6.4, 0.0, 15.84], [-4.8, 3.4, 15.84], [-4.8, 2.26, 17.44], [-6.4, 1.13, 17.44], [-6.4, 0.0, 19.04], [-4.8, 3.4, 19.04], [-4.8, 2.26, 20.64], [-6.4, 1.13, 20.64], [-6.4, 0.0, 22.24], [-4.8, 3.4, 22.24], [-4.8, 2.28, 23.84], [-6.41, 1.14, 23.84], [-6.41, 0.02, 25.43], [-4.81, 3.45, 25.43], [-4.83, 2.33, 27.02], [-6.4, 1.17, 27.02], [-6.48, 0.12, 28.61], [-4.76, 3.58, 28.59], [-1.6, 2.03, 8.17], [-3.2, 1.09, 7.69], [-3.2, 0.0, 9.41], [-1.6, 3.43, 9.44], [-1.6, 2.26, 11.05], [-3.2, 1.13, 11.03], [-3.2, 0.0, 12.64], [-1.6, 3.4, 12.64], [-1.6, 2.26, 14.24], [-3.2, 1.13, 14.24], [-3.2, 0.0, 15.84], [-1.6, 3.4, 15.84], [-1.6, 2.26, 17.44], [-3.2, 1.13, 17.44], [-3.2, 0.0, 19.04], [-1.6, 3.4, 19.04], [-1.6, 2.26, 20.64], [-3.2, 1.13, 20.64], [-3.2, 0.0, 22.24], [-1.6, 3.4, 22.24], [-1.6, 2.28, 23.84], [-3.2, 1.15, 23.83], [-3.2, 0.06, 25.43], [-1.6, 3.45, 25.43], [-1.58, 2.33, 27.02], [-3.2, 1.29, 26.99], [-3.21, 0.15, 28.45], [-1.65, 3.58, 28.6], [-14.4, 2.03, 8.17], [-16.0, 1.09, 7.69], [-16.01, 0.0, 9.41], [-14.4, 3.43, 9.44], [-14.4, 2.26, 11.05], [-16.0, 1.13, 11.03], [0.0, 0.0, 12.64], [-14.4, 3.4, 12.64], [-14.4, 2.26, 14.24], [0.0, 1.13, 14.24], [0.0, 0.0, 15.84], [-14.4, 3.4, 15.84], [-14.4, 2.26, 17.44], [0.0, 1.13, 17.44], [0.0, 0.0, 19.04], [-14.4, 3.4, 19.04], [-14.4, 2.26, 20.64], [0.0, 1.13, 20.64], [0.0, 0.0, 22.24], [-14.4, 3.4, 22.24], [-14.4, 2.25, 23.83], [-0.0, 1.14, 23.84], [-16.0, 0.02, 25.43], [-14.41, 3.38, 25.43], [-14.39, 2.22, 27.0], [-0.0, 1.17, 27.02], [-15.93, 0.12, 28.61], [-14.52, 3.26, 28.63], [-1.19, 3.0, 52.57], [-2.54, 0.76, 52.78], [-15.85, 0.71, 52.79], [-3.19, 1.87, 50.41], [-1.88, 4.13, 50.48], [-0.5, 1.88, 50.48], [-3.19, 4.14, 48.23], [-0.51, 4.15, 48.26], [-1.87, 1.85, 48.27], [-1.19, 0.74, 46.06], [-15.88, 2.99, 46.05], [-2.51, 3.02, 46.05], [-1.19, 3.0, 43.84], [-2.51, 0.76, 43.84], [-15.88, 0.72, 43.85], [-3.19, 1.87, 41.63], [-1.87, 4.12, 41.62], [-0.51, 1.89, 41.63], [-3.19, 4.14, 39.41], [-0.51, 4.15, 39.42], [-1.87, 1.85, 39.42], [-1.19, 0.74, 37.2], [-15.88, 2.99, 37.2], [-2.51, 3.02, 37.2], [-1.19, 3.0, 34.99], [-2.51, 0.77, 35.0], [-15.88, 0.73, 35.0], [-3.2, 1.88, 32.74], [-1.89, 4.11, 32.82], [-0.52, 1.89, 32.75], [-3.2, 4.12, 30.57], [-0.44, 4.11, 30.69], [-1.86, 1.83, 30.47], [-9.19, 3.0, 52.57], [-10.54, 0.76, 52.78], [-7.85, 0.71, 52.79], [-11.2, 1.87, 50.41], [-9.88, 4.13, 50.48], [-8.5, 1.88, 50.48], [-11.2, 4.14, 48.23], [-8.51, 4.15, 48.26], [-9.87, 1.85, 48.27], [-9.2, 0.74, 46.06], [-7.87, 2.99, 46.05], [-10.51, 3.02, 46.05], [-9.19, 3.0, 43.84], [-10.51, 0.76, 43.84], [-7.87, 0.72, 43.85], [-11.2, 1.87, 41.63], [-9.87, 4.12, 41.62], [-8.51, 1.89, 41.63], [-11.19, 4.14, 39.41], [-8.51, 4.15, 39.42], [-9.87, 1.85, 39.42], [-9.2, 0.74, 37.2], [-7.87, 2.99, 37.2], [-10.51, 3.02, 37.2], [-9.2, 3.0, 35.0], [-10.51, 0.76, 35.02], [-7.88, 0.73, 35.01], [-11.2, 1.85, 32.77], [-9.91, 4.1, 32.87], [-8.54, 1.88, 32.77], [-11.2, 4.12, 30.63], [-8.57, 4.18, 30.73], [-9.9, 1.82, 30.49], [-5.19, 0.74, 52.57], [-6.54, 3.03, 52.78], [-3.85, 2.98, 52.79], [-7.19, 4.13, 50.41], [-5.88, 1.86, 50.48], [-4.5, 4.14, 50.48], [-7.19, 1.87, 48.23], [-4.51, 1.89, 48.26], [-5.87, 4.12, 48.27], [-5.19, 3.0, 46.06], [-3.87, 0.72, 46.05], [-6.51, 0.76, 46.05], [-5.19, 0.74, 43.84], [-6.51, 3.02, 43.84], [-3.87, 2.99, 43.85], [-7.2, 4.14, 41.63], [-5.87, 1.85, 41.62], [-4.51, 4.15, 41.63], [-7.19, 1.87, 39.41], [-4.51, 1.89, 39.42], [-5.87, 4.12, 39.42], [-5.19, 3.0, 37.2], [-3.87, 0.72, 37.2], [-6.51, 0.76, 37.2], [-5.19, 0.74, 34.99], [-6.5, 3.01, 35.0], [-3.87, 2.98, 35.0], [-7.22, 4.13, 32.82], [-5.87, 1.85, 32.75], [-4.51, 4.15, 32.82], [-7.26, 1.85, 30.56], [-4.54, 1.82, 30.47], [-5.95, 4.11, 30.69], [-13.2, 0.74, 52.57], [-14.55, 3.03, 52.78], [-11.85, 2.98, 52.79], [-15.2, 4.13, 50.41], [-13.89, 1.86, 50.48], [-12.51, 4.14, 50.48], [-15.2, 1.87, 48.23], [-12.52, 1.89, 48.26], [-13.87, 4.12, 48.27], [-13.2, 3.0, 46.06], [-11.87, 0.72, 46.05], [-14.51, 0.76, 46.05], [-13.19, 0.74, 43.84], [-14.51, 3.02, 43.84], [-11.87, 2.99, 43.85], [-15.2, 4.14, 41.63], [-13.87, 1.85, 41.62], [-12.51, 4.15, 41.63], [-15.19, 1.87, 39.41], [-12.51, 1.89, 39.42], [-13.88, 4.12, 39.42], [-13.2, 3.0, 37.2], [-11.87, 0.72, 37.2], [-14.51, 0.76, 37.2], [-13.2, 0.74, 35.01], [-14.51, 3.01, 35.01], [-11.87, 2.97, 35.03], [-15.19, 4.13, 32.82], [-13.86, 1.85, 32.77], [-12.5, 4.14, 32.88], [-15.15, 1.85, 30.56], [-12.51, 1.81, 30.48], [-13.83, 4.17, 30.73]], "relaxed_positions_A": [[-11.2, 2.03, 8.17], [-12.8, 1.09, 7.69], [-12.8, 0.0, 9.41], [-11.2, 3.43, 9.44], [-11.2, 2.26, 11.05], [-12.8, 1.13, 11.03], [-12.8, 0.0, 12.64], [-11.2, 3.4, 12.64], [-11.2, 2.26, 14.24], [-12.8, 1.13, 14.24], [-12.8, 0.0, 15.84], [-11.2, 3.4, 15.84], [-11.2, 2.26, 17.44], [-12.8, 1.13, 17.44], [-12.8, 0.0, 19.04], [-11.2, 3.4, 19.04], [-11.2, 2.26, 20.64], [-12.8, 1.13, 20.64], [-12.8, 0.0, 22.24], [-11.2, 3.4, 22.24], [-11.2, 2.24, 23.84], [-12.8, 1.11, 23.86], [-12.81, 4.48, 25.47], [-11.2, 3.34, 25.46], [-11.22, 2.09, 27.03], [-12.84, 1.04, 27.1], [-12.82, 4.36, 28.67], [-11.22, 3.33, 28.47], [-8.0, 2.03, 8.17], [-9.6, 1.09, 7.69], [-9.6, 0.0, 9.41], [-8.0, 3.43, 9.44], [-8.0, 2.26, 11.05], [-9.6, 1.13, 11.03], [-9.6, 0.0, 12.64], [-8.0, 3.4, 12.64], [-8.0, 2.26, 14.24], [-9.6, 1.13, 14.24], [-9.6, 0.0, 15.84], [-8.0, 3.4, 15.84], [-8.0, 2.26, 17.44], [-9.6, 1.13, 17.44], [-9.6, 0.0, 19.04], [-8.0, 3.4, 19.04], [-8.0, 2.26, 20.64], [-9.6, 1.13, 20.64], [-9.6, 0.0, 22.24], [-8.0, 3.4, 22.24], [-8.0, 2.26, 23.85], [-9.6, 1.12, 23.86], [-9.6, 4.49, 25.48], [-8.0, 3.39, 25.45], [-8.02, 2.24, 27.03], [-9.58, 1.06, 27.11], [-9.66, 4.39, 28.67], [-7.9, 3.29, 28.67], [-4.8, 2.03, 8.17], [-6.4, 1.09, 7.69], [-6.4, 0.0, 9.41], [-4.8, 3.43, 9.44], [-4.8, 2.26, 11.05], [-6.4, 1.13, 11.03], [-6.4, 0.0, 12.64], [-4.8, 3.4, 12.64], [-4.8, 2.26, 14.24], [-6.4, 1.13, 14.24], [-6.4, 0.0, 15.84], [-4.8, 3.4, 15.84], [-4.8, 2.26, 17.44], [-6.4, 1.13, 17.44], [-6.4, 0.0, 19.04], [-4.8, 3.4, 19.04], [-4.8, 2.26, 20.64], [-6.4, 1.13, 20.64], [-6.4, 0.0, 22.24], [-4.8, 3.4, 22.24], [-4.8, 2.28, 23.86], [-6.4, 1.14, 23.85], [-6.4, 0.03, 25.47], [-4.79, 3.44, 25.47], [-4.79, 2.34, 27.09], [-6.39, 1.19, 27.06], [-6.51, 0.13, 28.64], [-4.74, 3.62, 28.68], [-1.6, 2.03, 8.17], [-3.2, 1.09, 7.69], [-3.2, 0.0, 9.41], [-1.6, 3.43, 9.44], [-1.6, 2.26, 11.05], [-3.2, 1.13, 11.03], [-3.2, 0.0, 12.64], [-1.6, 3.4, 12.64], [-1.6, 2.26, 14.24], [-3.2, 1.13, 14.24], [-3.2, 0.0, 15.84], [-1.6, 3.4, 15.84], [-1.6, 2.26, 17.44], [-3.2, 1.13, 17.44], [-3.2, 0.0, 19.04], [-1.6, 3.4, 19.04], [-1.6, 2.26, 20.64], [-3.2, 1.13, 20.64], [-3.2, 0.0, 22.24], [-1.6, 3.4, 22.24], [-1.6, 2.27, 23.82], [-3.2, 1.15, 23.84], [-3.2, 0.05, 25.45], [-1.59, 3.43, 25.4], [-1.55, 2.3, 26.94], [-3.17, 1.25, 27.03], [-3.12, 0.11, 28.55], [-1.62, 3.45, 28.52], [-14.4, 2.03, 8.17], [-16.0, 1.09, 7.69], [-16.01, 0.0, 9.41], [-14.4, 3.43, 9.44], [-14.4, 2.26, 11.05], [-16.0, 1.13, 11.03], [0.0, 0.0, 12.64], [-14.4, 3.4, 12.64], [-14.4, 2.26, 14.24], [0.0, 1.13, 14.24], [0.0, 0.0, 15.84], [-14.4, 3.4, 15.84], [-14.4, 2.26, 17.44], [0.0, 1.13, 17.44], [0.0, 0.0, 19.04], [-14.4, 3.4, 19.04], [-14.4, 2.26, 20.64], [0.0, 1.13, 20.64], [0.0, 0.0, 22.24], [-14.4, 3.4, 22.24], [-14.4, 2.25, 23.83], [0.01, 1.14, 23.83], [-15.99, -0.0, 25.42], [-14.4, 3.37, 25.43], [-14.4, 2.2, 27.0], [-0.0, 1.13, 27.0], [-15.97, 0.05, 28.59], [-14.55, 3.24, 28.63], [-1.32, 3.06, 52.67], [-2.67, 0.82, 52.89], [-15.98, 0.77, 52.89], [-3.32, 1.93, 50.52], [-2.01, 4.18, 50.59], [-0.63, 1.94, 50.59], [-3.32, 4.19, 48.34], [-0.64, 4.21, 48.37], [-2.0, 1.91, 48.38], [-1.32, 0.79, 46.16], [-16.01, 3.04, 46.16], [-2.64, 3.08, 46.16], [-1.32, 3.06, 43.95], [-2.64, 0.81, 43.95], [-16.01, 0.78, 43.96], [-3.33, 1.93, 41.74], [-2.0, 4.17, 41.73], [-0.64, 1.94, 41.74], [-3.32, 4.19, 39.52], [-0.64, 4.21, 39.52], [-2.0, 1.91, 39.53], [-1.32, 0.79, 37.31], [-16.01, 3.04, 37.3], [-2.64, 3.08, 37.31], [-1.31, 3.06, 35.08], [-2.64, 0.82, 35.1], [-16.02, 0.79, 35.07], [-3.33, 1.96, 32.89], [-2.02, 4.19, 32.89], [-0.67, 1.96, 32.77], [-3.42, 4.27, 30.74], [-0.62, 4.2, 30.71], [-2.01, 1.93, 30.45], [-9.33, 3.06, 52.67], [-10.68, 0.82, 52.89], [-7.98, 0.77, 52.89], [-11.33, 1.93, 50.52], [-10.02, 4.18, 50.59], [-8.64, 1.94, 50.59], [-11.33, 4.19, 48.34], [-8.65, 4.21, 48.37], [-10.0, 1.91, 48.38], [-9.33, 0.79, 46.16], [-8.0, 3.04, 46.16], [-10.64, 3.08, 46.16], [-9.32, 3.06, 43.95], [-10.64, 0.81, 43.95], [-8.01, 0.78, 43.96], [-11.33, 1.93, 41.74], [-10.01, 4.17, 41.73], [-8.64, 1.94, 41.74], [-11.32, 4.19, 39.52], [-8.64, 4.21, 39.52], [-10.01, 1.91, 39.53], [-9.33, 0.79, 37.31], [-8.0, 3.04, 37.3], [-10.64, 3.08, 37.31], [-9.33, 3.05, 35.1], [-10.65, 0.81, 35.12], [-8.01, 0.78, 35.12], [-11.32, 1.89, 32.85], [-10.03, 4.15, 32.94], [-8.66, 1.93, 32.87], [-11.3, 4.13, 30.63], [-8.65, 4.21, 30.78], [-9.99, 1.86, 30.6], [-5.32, 0.79, 52.67], [-6.67, 3.08, 52.89], [-3.98, 3.03, 52.89], [-7.33, 4.19, 50.52], [-6.01, 1.92, 50.59], [-4.63, 4.2, 50.59], [-7.33, 1.93, 48.34], [-4.64, 1.94, 48.37], [-6.0, 4.17, 48.38], [-5.33, 3.06, 46.16], [-4.0, 0.78, 46.16], [-6.64, 0.81, 46.16], [-5.32, 0.79, 43.95], [-6.64, 3.08, 43.95], [-4.0, 3.04, 43.96], [-7.33, 4.19, 41.74], [-6.0, 1.91, 41.73], [-4.64, 4.21, 41.74], [-7.32, 1.93, 39.52], [-4.64, 1.94, 39.52], [-6.0, 4.17, 39.53], [-5.33, 3.06, 37.31], [-4.0, 0.78, 37.3], [-6.64, 0.81, 37.31], [-5.34, 0.8, 35.1], [-6.63, 3.08, 35.11], [-4.0, 3.04, 35.11], [-7.36, 4.2, 32.91], [-6.0, 1.93, 32.87], [-4.63, 4.23, 32.94], [-7.36, 1.92, 30.65], [-4.66, 1.95, 30.63], [-6.03, 4.22, 30.78], [-13.33, 0.79, 52.67], [-14.68, 3.08, 52.89], [-11.98, 3.03, 52.89], [-15.33, 4.19, 50.52], [-14.02, 1.92, 50.59], [-12.64, 4.2, 50.59], [-15.33, 1.93, 48.34], [-12.65, 1.94, 48.37], [-14.01, 4.17, 48.38], [-13.33, 3.06, 46.16], [-12.01, 0.78, 46.16], [-14.64, 0.81, 46.16], [-13.33, 0.79, 43.95], [-14.64, 3.08, 43.95], [-12.01, 3.04, 43.96], [-15.33, 4.19, 41.74], [-14.01, 1.91, 41.73], [-12.64, 4.21, 41.74], [-15.33, 1.93, 39.52], [-12.64, 1.94, 39.52], [-14.01, 4.17, 39.53], [-13.33, 3.06, 37.31], [-12.01, 0.78, 37.3], [-14.64, 0.81, 37.31], [-13.32, 0.79, 35.09], [-14.65, 3.08, 35.1], [-12.01, 3.02, 35.12], [-15.3, 4.18, 32.88], [-14.01, 1.9, 32.87], [-12.64, 4.18, 32.93], [-15.21, 1.89, 30.62], [-12.63, 1.84, 30.62], [-13.98, 4.19, 30.75]], "largest_force_eV_per_A": 0.117}, "notes_on_the_results": {"warnings": ["The slab of RuAl₂ carries a field, by which its levels are put 0.33 eV lower at the interface than in its middle. The values are less sure for that.", "Alone, the slab of RuAl₂ has states deep in its gap, as a face that isn't fully reconstructed does. Its bare levels, the dipole and the work may therefore be far from a real surface's, and so may the line-up where the crystals hardly bond.", "The joined cell has next to no gap in r²SCAN, so the offsets depend on how the states there are filled."]}, "run_times": ["structure search with the learned potential PET-MAD and D3 (272 atoms): 1,331 s on 16 vCPUs (AMD EPYC).", "r²SCAN+rVV10 potentials and edges of a bulk crystal in our DFT code, 2 runs (2 to 6 atoms): 6 s each on 16 vCPUs (AMD EPYC, Intel Xeon).", "HSE06 band edges of a bulk crystal in our DFT code, 2 runs (2 to 6 atoms): 7 to 12 s each on 16 vCPUs (Intel Xeon).", "r²SCAN+rVV10 relaxation of a slab in our DFT code, 3 runs (132 to 272 atoms): 86 to 2,282 s each on 16 vCPUs (AMD EPYC).", "r²SCAN+rVV10 single point of a slab in our DFT code, 3 runs (132 to 272 atoms): 47 to 406 s each on 16 vCPUs (AMD EPYC)."]}